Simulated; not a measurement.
{"series": "Thermal ALD on Ir(111) from Ir(cod)Cp", "what_changes": "the co-reactant", "about": "These values are gathered from the members' own records, and the series may have further members that aren't given here. A pair of members is compared in the methods that have both. The methods disagree on it if two put it in opposite orders, each by more than any stated margin, and it's otherwise too close to tell if one is within that margin. Signs are counted likewise. A percentage is null where the mean size is within the margin. Agreement between methods doesn't show that they're right.", "quantities": [{"quantity": "the lowest temperature at which the film grows, limited or not, in K", "methods_and_checks": ["Our own mean-field simulations of thermal ALD on one face of the film, every 25 °C from 50 to 650 °C, with rate constants from plane-wave DFT: rev-vdW-DF2's structures and vibrations, and each functional's single points. Doses are 10 Pa of the precursor for 2 s and 100 Pa of each co-reactant for 10 s. optB88-vdW is close kin to rev-vdW-DF2, and RPBE has no dispersion, which can give a molecule a false barrier to landing. The model has only the film's own surface and buries free carbon only where a quantity says so, so it can miss the decomposition that ends a real window. It assumes that by-products never return, so that an uphill cycle can run, that a dose of Si or B limits itself, and that just one layer of a compound film can react in a cycle, and mixes freely. It also assumes that H and a co-reactant's own species don't crowd the precursor's, though in DFT's layers they do. Many windows rest on that, so a note gives rev-vdW-DF2's value with shared crowding where it differs. Each cycle has its own list of steps, whose choice can change a carbon-bearing precursor's growth hundreds of times, and decide whether there is any. A full layer can jam, since a step's products need their whole size in it, which can give a false lack of growth. Growth can be very sensitive to those sizes: making one residue 7% smaller cut one cycle's a hundredfold, and giving fragments that differ only in H their own sizes, in place of one, moved some onsets by over 200 K, in several functionals alike. Growth counts as the film's where it's near its composition, the precursor doesn't go on depositing with its residues, and no one foreign solid stays favoured, with over one atom a nm² of its foreign elements on the face, through all the doses (in unlimited growth, the precursor's) of the last cycle, or of most of the last ones where they swing. One usually is after some dose, so a real film may be impure. Growth doesn't count as self-limited where a longer dose of the precursor, or of a co-reactant with Al or Zn, was found to raise the deposit steeply, to several layers. All four functionals put every checked deposition from a halide, a carbonyl or RuO4 too far uphill, by about half of its enthalpy's mean size, so a lack of growth, or etching, may be false even where they agree. This model missed our pass mark against published processes (70% of each outcome right, and temperatures within 50 K, better than guessing their median and 75% in order). So did an earlier version, whose cases guided its changes. It ran at its own doses, on flat faces, and is fitted to no case, but wasn't built blind to any. Growth counted, self-limited or not, at any temperature that the paper tried, unless one foreign solid stayed favoured. The figures are rev-vdW-DF2's. Its new cases are too few for a pass. Of 6 processes that grew the metal, it grew it in 3, but all of those are just old cases with one more dose. In 6 that grew an oxide or a nitride, it grew no metal, but nothing else either. For 7 precursors, its temperatures of decomposition were a mean 219 K from the published ones (42% of the absolute temperature; +162 K with its sign), or 120 K (23%; +40 K) if their carbon can become graphite, against 85 K for guessing their median. Many of the published ones are only upper bounds, and one is disputed. On the old cases, which are no test of the changes, it grew the metal in 19 of the 24 that did (RPBE in 4, and rev-vdW-DF2 in 2 if every adsorbate crowds every other), and wrongly in 3 of the 11 that didn't. It was off by 78 K (16%; +58 K) in 18 lowest reported temperatures of growth, against 47 K for guessing, and by 267 K (50%; +255 K) in 8 of decomposition, or 126 K (24%; +37 K) with graphite, against 86 K. Temperatures outside 50 to 650 °C count as those ends, and without graphite 9 of the 15 precursors didn't decompose below 650 °C. Most of the processes that grew the metal burn the ligands of Ru, Rh or Ir, and none confirms the model's growth from a chloride, or of a silicide or an aluminide. The model also missed our pass mark on published processes for Co, Cu, Ni, Pt, W and four nitrides, with no silicide or aluminide among them. They were listed beforehand, but the model was then changed after runs on closely related cycles, and a few weren't calculated. In rev-vdW-DF2 it grew the metal in 13 of 15 that did (7 if every adsorbate crowds every other, and 4 in RPBE), though two of those were only a Cu precursor's own decomposition. The count stayed at 13 until more of nitrogen's steps were added, which made it 14, but that came after these results had been seen, so the gain is no test. It grew the metal in just 2 of 12 more that had been set aside as poorer tests. It grew a conducting nitride in 2 of 10 that did, and only from 450 °C. Of 28 that gave an oxide, another nitride or nothing, it wrongly grew the conductor in 11 (4 with that crowding), and nothing in 14. With O₂ or O₃ as the only co-reactant, all 12 processes of Co, Cu, Ni and W really gave oxides, but it gave the metal in 7. It was off by a mean 122 K (23% of the absolute temperature; +89 K with its sign) in 11 lowest reported temperatures of growth, most of all on the nitrides, against 79 K for guessing their median. In 11 temperatures of decomposition, many only bounds and none on Cu or Ni, it was off by 264 K (51%; +264 K), or 135 K (26%; +84 K) with graphite, against 66 K. Those figures count as 650 °C the 2 that didn't grow below that, and the 7 that didn't decompose (1 with graphite)."], "members": [{"member": "(CH3)2NNH2", "note": "None up to 923 K in rev-vdW-DF2, r²SCAN+rVV10, optB88-vdW and RPBE. With shared crowding, 748 K. The cycles already deposit from 748 K in rev-vdW-DF2 (solid C), 798 K in r²SCAN+rVV10 (solid C) and 748 K in optB88-vdW (solid C), and only the favouring of that solid keeps this from counting. How much of it would form wasn't calculated. The precursor's carbon has no sink in the model's main runs, so any that stays shuts the face, and limits the growth by assumption. A lack of deposition by the precursor alone, or a window's upper end, is therefore no sign that it's stable. In the other limit, if its carbon can also become graphite with no barrier, which may be too easy, the precursor alone first goes on depositing at 450 °C in rev-vdW-DF2. Only bare C atoms and chains become graphite, so any other fragments can jam the face, and delay that by over 100 K."}, {"member": "(CH3)3CNH2", "note": "None up to 923 K in rev-vdW-DF2, r²SCAN+rVV10, optB88-vdW and RPBE. The precursor's carbon has no sink in the model's main runs, so any that stays shuts the face, and limits the growth by assumption. A lack of deposition by the precursor alone, or a window's upper end, is therefore no sign that it's stable. In the other limit, if its carbon can also become graphite with no barrier, which may be too easy, the precursor alone first goes on depositing at 450 °C in rev-vdW-DF2. Only bare C atoms and chains become graphite, so any other fragments can jam the face, and delay that by over 100 K."}, {"member": "CH3CH(CH3)OH", "note": "None up to 923 K in rev-vdW-DF2, r²SCAN+rVV10, optB88-vdW and RPBE. The precursor's carbon has no sink in the model's main runs, so any that stays shuts the face, and limits the growth by assumption. A lack of deposition by the precursor alone, or a window's upper end, is therefore no sign that it's stable. In the other limit, if its carbon can also become graphite with no barrier, which may be too easy, the precursor alone first goes on depositing at 450 °C in rev-vdW-DF2. Only bare C atoms and chains become graphite, so any other fragments can jam the face, and delay that by over 100 K."}, {"member": "CH3CH2I and then H2", "note": "None up to 923 K in rev-vdW-DF2 and RPBE. The cycles already deposit from 623 K in rev-vdW-DF2 (solid C) and 573 K in optB88-vdW (solid C), and only the favouring of that solid keeps this from counting. How much of it would form wasn't calculated. The precursor's carbon has no sink in the model's main runs, so any that stays shuts the face, and limits the growth by assumption. A lack of deposition by the precursor alone, or a window's upper end, is therefore no sign that it's stable. In the other limit, if its carbon can also become graphite with no barrier, which may be too easy, the precursor alone first goes on depositing at 450 °C in rev-vdW-DF2. Only bare C atoms and chains become graphite, so any other fragments can jam the face, and delay that by over 100 K. At 375 °C in r²SCAN+rVV10 the cycles don't settle, but swing, and their mean is given. Such swings need the model's uniform layer, and may not be real.", "r²SCAN+rVV10": 598.0, "optB88-vdW": 923.0}, {"member": "CH3CH2OH", "note": "None up to 923 K in rev-vdW-DF2, r²SCAN+rVV10, optB88-vdW and RPBE. The precursor's carbon has no sink in the model's main runs, so any that stays shuts the face, and limits the growth by assumption. A lack of deposition by the precursor alone, or a window's upper end, is therefore no sign that it's stable. In the other limit, if its carbon can also become graphite with no barrier, which may be too easy, the precursor alone first goes on depositing at 450 °C in rev-vdW-DF2. Only bare C atoms and chains become graphite, so any other fragments can jam the face, and delay that by over 100 K."}, {"member": "CH3OH", "note": "None up to 923 K in rev-vdW-DF2, r²SCAN+rVV10, optB88-vdW and RPBE. The cycles already deposit from 923 K in optB88-vdW (solid C), and only the favouring of that solid keeps this from counting. How much of it would form wasn't calculated. The precursor's carbon has no sink in the model's main runs, so any that stays shuts the face, and limits the growth by assumption. A lack of deposition by the precursor alone, or a window's upper end, is therefore no sign that it's stable. In the other limit, if its carbon can also become graphite with no barrier, which may be too easy, the precursor alone first goes on depositing at 450 °C in rev-vdW-DF2. Only bare C atoms and chains become graphite, so any other fragments can jam the face, and delay that by over 100 K."}, {"member": "H2", "note": "None up to 923 K in rev-vdW-DF2 and RPBE. The cycles already deposit from 623 K in rev-vdW-DF2 (solid C) and 573 K in optB88-vdW (solid C), and only the favouring of that solid keeps this from counting. How much of it would form wasn't calculated. The precursor's carbon has no sink in the model's main runs, so any that stays shuts the face, and limits the growth by assumption. A lack of deposition by the precursor alone, or a window's upper end, is therefore no sign that it's stable. In the other limit, if its carbon can also become graphite with no barrier, which may be too easy, the precursor alone first goes on depositing at 450 °C in rev-vdW-DF2. Only bare C atoms and chains become graphite, so any other fragments can jam the face, and delay that by over 100 K.", "r²SCAN+rVV10": 598.0, "optB88-vdW": 923.0}, {"member": "H2O", "note": "None up to 923 K in RPBE. At 450 °C rev-vdW-DF2 favours solid C after Ir(cod)Cp, by 1.07 eV an atom. The model keeps such atoms on top, for another dose to remove, so a real film may be less pure, or that solid. The precursor's carbon has no sink in the model's main runs, so any that stays shuts the face, and limits the growth by assumption. A lack of deposition by the precursor alone, or a window's upper end, is therefore no sign that it's stable. In the other limit, if its carbon can also become graphite with no barrier, which may be too easy, the precursor alone first goes on depositing at 450 °C in rev-vdW-DF2. Only bare C atoms and chains become graphite, so any other fragments can jam the face, and delay that by over 100 K. At 475 °C in optB88-vdW the cycles don't settle, but swing, and their mean is given. Such swings need the model's uniform layer, and may not be real.", "rev-vdW-DF2": 723.0, "r²SCAN+rVV10": 773.0, "optB88-vdW": 748.0}, {"member": "H2O2", "note": "None up to 923 K in rev-vdW-DF2 and RPBE. The cycles already deposit from 748 K in r²SCAN+rVV10 (solid C), and only the favouring of that solid keeps this from counting. How much of it would form wasn't calculated. The precursor's carbon has no sink in the model's main runs, so any that stays shuts the face, and limits the growth by assumption. A lack of deposition by the precursor alone, or a window's upper end, is therefore no sign that it's stable. In the other limit, if its carbon can also become graphite with no barrier, which may be too easy, the precursor alone first goes on depositing at 450 °C in rev-vdW-DF2. Only bare C atoms and chains become graphite, so any other fragments can jam the face, and delay that by over 100 K. IrO2 or IrO3 leaves as fast as its vapour pressure in the model allows at 325 to 600 and 650 °C in rev-vdW-DF2; 500 to 650 °C in r²SCAN+rVV10; 350 to 650 °C in optB88-vdW. That rate is an upper bound, and the pressure can be several powers of ten off, so any etching, onset or end of growth there is unsure. At 400 °C in optB88-vdW the cycles don't settle, but swing, and their mean is given. Such swings need the model's uniform layer, and may not be real. Up to 400 °C the film is etched as IrO3 in only some functionals (350 to 400 °C in rev-vdW-DF2; 375 to 400 °C in optB88-vdW; 100 to 400 °C in RPBE), so that may be their error. At 100 °C that gas's vapour pressure is about 1e-16 Pa in rev-vdW-DF2, 1e-25 Pa in r²SCAN+rVV10, 1e-17 Pa in optB88-vdW and 1e3 Pa in RPBE.", "r²SCAN+rVV10": 773.0, "optB88-vdW": 573.0}, {"member": "HCHO", "note": "None up to 923 K in rev-vdW-DF2, r²SCAN+rVV10, optB88-vdW and RPBE. The precursor's carbon has no sink in the model's main runs, so any that stays shuts the face, and limits the growth by assumption. A lack of deposition by the precursor alone, or a window's upper end, is therefore no sign that it's stable. In the other limit, if its carbon can also become graphite with no barrier, which may be too easy, the precursor alone first goes on depositing at 450 °C in rev-vdW-DF2. Only bare C atoms and chains become graphite, so any other fragments can jam the face, and delay that by over 100 K."}, {"member": "HCOOH", "note": "None up to 923 K in RPBE. With shared crowding, 723 K. The cycles already deposit from 773 K in r²SCAN+rVV10 (solid C), and only the favouring of that solid keeps this from counting. How much of it would form wasn't calculated. At 475 °C, in most or all of the last cycles, rev-vdW-DF2 favours solid C after Ir(cod)Cp, by 1.03 eV an atom. The model keeps such atoms on top, for another dose to remove, so a real film may be less pure, or that solid. The precursor's carbon has no sink in the model's main runs, so any that stays shuts the face, and limits the growth by assumption. A lack of deposition by the precursor alone, or a window's upper end, is therefore no sign that it's stable. In the other limit, if its carbon can also become graphite with no barrier, which may be too easy, the precursor alone first goes on depositing at 450 °C in rev-vdW-DF2. Only bare C atoms and chains become graphite, so any other fragments can jam the face, and delay that by over 100 K. At 475 °C in rev-vdW-DF2 the cycles don't settle, but swing, and their mean is given. Such swings need the model's uniform layer, and may not be real.", "rev-vdW-DF2": 748.0, "r²SCAN+rVV10": 798.0, "optB88-vdW": 773.0}, {"member": "HI and then H2", "note": "None up to 923 K in rev-vdW-DF2 and RPBE. With shared crowding, 823 K. The cycles already deposit from 623 K in rev-vdW-DF2 (solid C) and 573 K in optB88-vdW (solid C), and only the favouring of that solid keeps this from counting. How much of it would form wasn't calculated. The precursor's carbon has no sink in the model's main runs, so any that stays shuts the face, and limits the growth by assumption. A lack of deposition by the precursor alone, or a window's upper end, is therefore no sign that it's stable. In the other limit, if its carbon can also become graphite with no barrier, which may be too easy, the precursor alone first goes on depositing at 450 °C in rev-vdW-DF2. Only bare C atoms and chains become graphite, so any other fragments can jam the face, and delay that by over 100 K. At 375 °C in r²SCAN+rVV10 the cycles don't settle, but swing, and their mean is given. Such swings need the model's uniform layer, and may not be real.", "r²SCAN+rVV10": 598.0, "optB88-vdW": 923.0}, {"member": "N2H4", "note": "None up to 923 K in RPBE. With shared crowding, 798 K. The cycles already deposit from 673 K in rev-vdW-DF2 (solid C), 723 K in r²SCAN+rVV10 (solid C) and 698 K in optB88-vdW (solid C), and only the favouring of that solid keeps this from counting. How much of it would form wasn't calculated. The precursor's carbon has no sink in the model's main runs, so any that stays shuts the face, and limits the growth by assumption. A lack of deposition by the precursor alone, or a window's upper end, is therefore no sign that it's stable. In the other limit, if its carbon can also become graphite with no barrier, which may be too easy, the precursor alone first goes on depositing at 450 °C in rev-vdW-DF2. Only bare C atoms and chains become graphite, so any other fragments can jam the face, and delay that by over 100 K. At 400 °C in rev-vdW-DF2; 400 °C in optB88-vdW the cycles don't settle, but swing, and their mean is given. Such swings need the model's uniform layer, and may not be real. Near or below the simulated amounts of NH*, DFT's layers rebuild the face or react, so their saturation is unsure, and a real face may go on reacting.", "rev-vdW-DF2": 698.0, "r²SCAN+rVV10": 748.0, "optB88-vdW": 723.0}, {"member": "N2O", "note": "None up to 923 K in rev-vdW-DF2, optB88-vdW and RPBE. The cycles already deposit from 748 K in r²SCAN+rVV10 (solid C) and 573 K in optB88-vdW (solid C), and only the favouring of that solid keeps this from counting. How much of it would form wasn't calculated. The precursor's carbon has no sink in the model's main runs, so any that stays shuts the face, and limits the growth by assumption. A lack of deposition by the precursor alone, or a window's upper end, is therefore no sign that it's stable. In the other limit, if its carbon can also become graphite with no barrier, which may be too easy, the precursor alone first goes on depositing at 450 °C in rev-vdW-DF2. Only bare C atoms and chains become graphite, so any other fragments can jam the face, and delay that by over 100 K. IrO3 leaves as fast as its vapour pressure in the model allows at 325 to 400 °C in rev-vdW-DF2; 500 to 625 °C in r²SCAN+rVV10; 350 to 475 °C in optB88-vdW. That rate is an upper bound, and the pressure can be several powers of ten off, so any etching, onset or end of growth there is unsure. At 400 °C in rev-vdW-DF2; 400 °C in optB88-vdW the cycles don't settle, but swing, and their mean is given. Such swings need the model's uniform layer, and may not be real. Up to 400 °C the film is etched as IrO3 in only some functionals (350 to 400 °C in rev-vdW-DF2; 375 to 400 °C in optB88-vdW; 350 to 400 °C in RPBE), so that may be their error. At 350 °C that gas's vapour pressure is about 1e-5 Pa in rev-vdW-DF2, 1e-10 Pa in r²SCAN+rVV10, 1e-6 Pa in optB88-vdW and 1e6 Pa in RPBE.", "r²SCAN+rVV10": 773.0}, {"member": "NH3", "note": "None up to 923 K in RPBE. With shared crowding, 798 K. The cycles already deposit from 748 K in optB88-vdW (solid C), and only the favouring of that solid keeps this from counting. How much of it would form wasn't calculated. At 450 °C rev-vdW-DF2 favours solid C after Ir(cod)Cp, by 1.16 eV an atom. The model keeps such atoms on top, for another dose to remove, so a real film may be less pure, or that solid. The precursor's carbon has no sink in the model's main runs, so any that stays shuts the face, and limits the growth by assumption. A lack of deposition by the precursor alone, or a window's upper end, is therefore no sign that it's stable. In the other limit, if its carbon can also become graphite with no barrier, which may be too easy, the precursor alone first goes on depositing at 450 °C in rev-vdW-DF2. Only bare C atoms and chains become graphite, so any other fragments can jam the face, and delay that by over 100 K. At 500 °C in r²SCAN+rVV10 the cycles don't settle, but swing, and their mean is given. Such swings need the model's uniform layer, and may not be real.", "rev-vdW-DF2": 723.0, "r²SCAN+rVV10": 773.0, "optB88-vdW": 773.0}, {"member": "NH3 and then H2", "note": "None up to 923 K in RPBE. With shared crowding, 798 K. The cycles already deposit from 623 K in rev-vdW-DF2 (solid C) and 573 K in optB88-vdW (solid C), and only the favouring of that solid keeps this from counting. How much of it would form wasn't calculated. The precursor's carbon has no sink in the model's main runs, so any that stays shuts the face, and limits the growth by assumption. A lack of deposition by the precursor alone, or a window's upper end, is therefore no sign that it's stable. In the other limit, if its carbon can also become graphite with no barrier, which may be too easy, the precursor alone first goes on depositing at 450 °C in rev-vdW-DF2. Only bare C atoms and chains become graphite, so any other fragments can jam the face, and delay that by over 100 K.", "rev-vdW-DF2": 748.0, "r²SCAN+rVV10": 598.0, "optB88-vdW": 773.0}, {"member": "O2", "note": "None up to 923 K in rev-vdW-DF2 and RPBE. The cycles already deposit from 748 K in r²SCAN+rVV10 (solid C), and only the favouring of that solid keeps this from counting. How much of it would form wasn't calculated. The precursor's carbon has no sink in the model's main runs, so any that stays shuts the face, and limits the growth by assumption. A lack of deposition by the precursor alone, or a window's upper end, is therefore no sign that it's stable. In the other limit, if its carbon can also become graphite with no barrier, which may be too easy, the precursor alone first goes on depositing at 450 °C in rev-vdW-DF2. Only bare C atoms and chains become graphite, so any other fragments can jam the face, and delay that by over 100 K. IrO2 or IrO3 leaves as fast as its vapour pressure in the model allows at 325 to 650 °C in rev-vdW-DF2; 500 to 650 °C in r²SCAN+rVV10; 350 to 650 °C in optB88-vdW. That rate is an upper bound, and the pressure can be several powers of ten off, so any etching, onset or end of growth there is unsure. At 400 °C in optB88-vdW the cycles don't settle, but swing, and their mean is given. Such swings need the model's uniform layer, and may not be real. Up to 400 °C the film is etched as IrO3 in only some functionals (350 to 400 °C in rev-vdW-DF2; 375 to 400 °C in optB88-vdW; 50 to 400 °C in RPBE), so that may be their error. At 50 °C that gas's vapour pressure is about 1e-21 Pa in rev-vdW-DF2, 1e-30 Pa in r²SCAN+rVV10, 1e-22 Pa in optB88-vdW and 1e2 Pa in RPBE.", "r²SCAN+rVV10": 773.0, "optB88-vdW": 573.0}, {"member": "O2 and then CH3OH", "note": "None up to 923 K in optB88-vdW and RPBE. With shared crowding, none. At 325 °C rev-vdW-DF2 favours solid C after Ir(cod)Cp, by 0.92 eV an atom; and IrO2 after O2, by 0.39 eV an atom; and C after CH3OH, by 0.63 eV an atom. The model keeps such atoms on top, for another dose to remove, so a real film may be less pure, or that solid. The precursor's carbon has no sink in the model's main runs, so any that stays shuts the face, and limits the growth by assumption. A lack of deposition by the precursor alone, or a window's upper end, is therefore no sign that it's stable. In the other limit, if its carbon can also become graphite with no barrier, which may be too easy, the precursor alone first goes on depositing at 450 °C in rev-vdW-DF2. Only bare C atoms and chains become graphite, so any other fragments can jam the face, and delay that by over 100 K. IrO2 or IrO3 leaves as fast as its vapour pressure in the model allows at 325 to 650 °C in rev-vdW-DF2; 500 to 650 °C in r²SCAN+rVV10; 350 to 650 °C in optB88-vdW. That rate is an upper bound, and the pressure can be several powers of ten off, so any etching, onset or end of growth there is unsure. At 375 °C in optB88-vdW the cycles don't settle, but swing, and their mean is given. Such swings need the model's uniform layer, and may not be real. Up to 400 °C the film is etched as IrO3 in only some functionals (350 to 400 °C in rev-vdW-DF2; 375 to 400 °C in optB88-vdW; 50 to 400 °C in RPBE), so that may be their error. At 50 °C that gas's vapour pressure is about 1e-21 Pa in rev-vdW-DF2, 1e-30 Pa in r²SCAN+rVV10, 1e-22 Pa in optB88-vdW and 1e2 Pa in RPBE.", "rev-vdW-DF2": 598.0, "r²SCAN+rVV10": 598.0}, {"member": "O2 and then H2", "note": "None up to 923 K in RPBE. With shared crowding, none. At 325 °C rev-vdW-DF2 favours solid C after Ir(cod)Cp, by 0.87 eV an atom; and IrO2 after O2, by 0.39 eV an atom. The model keeps such atoms on top, for another dose to remove, so a real film may be less pure, or that solid. The precursor's carbon has no sink in the model's main runs, so any that stays shuts the face, and limits the growth by assumption. A lack of deposition by the precursor alone, or a window's upper end, is therefore no sign that it's stable. In the other limit, if its carbon can also become graphite with no barrier, which may be too easy, the precursor alone first goes on depositing at 450 °C in rev-vdW-DF2. Only bare C atoms and chains become graphite, so any other fragments can jam the face, and delay that by over 100 K. IrO2 or IrO3 leaves as fast as its vapour pressure in the model allows at 325 to 650 °C in rev-vdW-DF2; 500 to 650 °C in r²SCAN+rVV10; 325 to 650 °C in optB88-vdW. That rate is an upper bound, and the pressure can be several powers of ten off, so any etching, onset or end of growth there is unsure. Up to 400 °C the film is etched as IrO3 in only some functionals (375 to 400 °C in rev-vdW-DF2; 400 °C in optB88-vdW; 50 to 400 °C in RPBE), so that may be their error. At 50 °C that gas's vapour pressure is about 1e-21 Pa in rev-vdW-DF2, 1e-30 Pa in r²SCAN+rVV10, 1e-22 Pa in optB88-vdW and 1e2 Pa in RPBE.", "rev-vdW-DF2": 573.0, "r²SCAN+rVV10": 573.0, "optB88-vdW": 548.0}, {"member": "O2 and then NH3", "note": "None up to 923 K in RPBE. With shared crowding, none. At 325 °C rev-vdW-DF2 favours solid C after Ir(cod)Cp, by 0.86 eV an atom; and IrO2 after O2, by 0.39 eV an atom; and C after NH3, by 0.09 eV an atom. The model keeps such atoms on top, for another dose to remove, so a real film may be less pure, or that solid. The precursor's carbon has no sink in the model's main runs, so any that stays shuts the face, and limits the growth by assumption. A lack of deposition by the precursor alone, or a window's upper end, is therefore no sign that it's stable. In the other limit, if its carbon can also become graphite with no barrier, which may be too easy, the precursor alone first goes on depositing at 450 °C in rev-vdW-DF2. Only bare C atoms and chains become graphite, so any other fragments can jam the face, and delay that by over 100 K. IrO2 or IrO3 leaves as fast as its vapour pressure in the model allows at 325 to 650 °C in rev-vdW-DF2; 500 to 650 °C in r²SCAN+rVV10; 350 to 650 °C in optB88-vdW. That rate is an upper bound, and the pressure can be several powers of ten off, so any etching, onset or end of growth there is unsure. Up to 400 °C the film is etched as IrO3 in only some functionals (375 to 400 °C in rev-vdW-DF2; 400 °C in optB88-vdW; 50 to 400 °C in RPBE), so that may be their error. At 50 °C that gas's vapour pressure is about 1e-21 Pa in rev-vdW-DF2, 1e-30 Pa in r²SCAN+rVV10, 1e-22 Pa in optB88-vdW and 1e2 Pa in RPBE.", "rev-vdW-DF2": 573.0, "r²SCAN+rVV10": 598.0, "optB88-vdW": 573.0}, {"member": "O3", "note": "None up to 923 K in rev-vdW-DF2 and RPBE. The cycles already deposit from 748 K in r²SCAN+rVV10 (solid C), and only the favouring of that solid keeps this from counting. How much of it would form wasn't calculated. The precursor's carbon has no sink in the model's main runs, so any that stays shuts the face, and limits the growth by assumption. A lack of deposition by the precursor alone, or a window's upper end, is therefore no sign that it's stable. In the other limit, if its carbon can also become graphite with no barrier, which may be too easy, the precursor alone first goes on depositing at 450 °C in rev-vdW-DF2. Only bare C atoms and chains become graphite, so any other fragments can jam the face, and delay that by over 100 K. IrO2 or IrO3 leaves as fast as its vapour pressure in the model allows at 325 to 350 and 425 to 650 °C in rev-vdW-DF2; 500 to 650 °C in r²SCAN+rVV10; 350 to 650 °C in optB88-vdW. That rate is an upper bound, and the pressure can be several powers of ten off, so any etching, onset or end of growth there is unsure. At 400 °C in rev-vdW-DF2; 400 °C in optB88-vdW the cycles don't settle, but swing, and their mean is given. Such swings need the model's uniform layer, and may not be real. Up to 400 °C the film is etched as IrO3 in only some functionals (350 to 400 °C in rev-vdW-DF2; 375 to 400 °C in optB88-vdW; 50 to 400 °C in RPBE), so that may be their error. At 50 °C that gas's vapour pressure is about 1e-21 Pa in rev-vdW-DF2, 1e-30 Pa in r²SCAN+rVV10, 1e-22 Pa in optB88-vdW and 1e2 Pa in RPBE. Near or below the simulated amounts of O*, DFT's layers rebuild the face or react, so their saturation is unsure, and a real face may go on reacting.", "r²SCAN+rVV10": 773.0, "optB88-vdW": 573.0}, {"member": "O3 and then H2", "note": "None up to 923 K in RPBE. With shared crowding, 598 K. At 350 °C rev-vdW-DF2 favours solid C after Ir(cod)Cp, by 0.85 eV an atom; and IrO2 after O3, by 0.95 eV an atom. The model keeps such atoms on top, for another dose to remove, so a real film may be less pure, or that solid. The precursor's carbon has no sink in the model's main runs, so any that stays shuts the face, and limits the growth by assumption. A lack of deposition by the precursor alone, or a window's upper end, is therefore no sign that it's stable. In the other limit, if its carbon can also become graphite with no barrier, which may be too easy, the precursor alone first goes on depositing at 450 °C in rev-vdW-DF2. Only bare C atoms and chains become graphite, so any other fragments can jam the face, and delay that by over 100 K. IrO2 or IrO3 leaves as fast as its vapour pressure in the model allows at 325 to 350 and 425 to 650 °C in rev-vdW-DF2; 500 to 650 °C in r²SCAN+rVV10; 325 to 650 °C in optB88-vdW. That rate is an upper bound, and the pressure can be several powers of ten off, so any etching, onset or end of growth there is unsure. Up to 400 °C the film is etched as IrO3 in only some functionals (400 °C in rev-vdW-DF2; 400 °C in optB88-vdW; 50 to 400 °C in RPBE), so that may be their error. At 50 °C that gas's vapour pressure is about 1e-21 Pa in rev-vdW-DF2, 1e-30 Pa in r²SCAN+rVV10, 1e-22 Pa in optB88-vdW and 1e2 Pa in RPBE.", "rev-vdW-DF2": 573.0, "r²SCAN+rVV10": 598.0, "optB88-vdW": 548.0}, {"member": "chd", "note": "None up to 923 K in rev-vdW-DF2, r²SCAN+rVV10, optB88-vdW and RPBE. The precursor's carbon has no sink in the model's main runs, so any that stays shuts the face, and limits the growth by assumption. A lack of deposition by the precursor alone, or a window's upper end, is therefore no sign that it's stable. In the other limit, if its carbon can also become graphite with no barrier, which may be too easy, the precursor alone first goes on depositing at 450 °C in rev-vdW-DF2. Only bare C atoms and chains become graphite, so any other fragments can jam the face, and delay that by over 100 K."}], "agreement": {"margin": 25.0, "all methods": {"on_each_member's_sign": {"agree": 15, "disagree": 0}, "on_each_pair's_order": {"agree": 17, "disagree": 25, "too_close_to_tell": 57}}, "optB88-vdW against r²SCAN+rVV10": {"on_each_member's_sign": {"agree": 14, "disagree": 0}, "on_each_pair's_order": {"agree": 13, "disagree": 25, "too_close_to_tell": 53}, "mean_difference": 26.8, "mean_absolute_difference_as_percent_of_the_mean_size": 20.1, "mean_absolute_difference_in_changes_between_members_as_percent_of_their_mean_size": 206.8}, "rev-vdW-DF2 against r²SCAN+rVV10": {"on_each_member's_sign": {"agree": 9, "disagree": 0}, "on_each_pair's_order": {"agree": 17, "disagree": 1, "too_close_to_tell": 18}, "mean_difference": -11.1, "mean_absolute_difference_as_percent_of_the_mean_size": 6.6, "mean_absolute_difference_in_changes_between_members_as_percent_of_their_mean_size": 55.8}}}, {"quantity": "the width of the film's window of self-limited growth up to 400 °C, in K (25 for each temperature in it)", "methods_and_checks": ["Our own mean-field simulations of thermal ALD on one face of the film, every 25 °C from 50 to 650 °C, with rate constants from plane-wave DFT: rev-vdW-DF2's structures and vibrations, and each functional's single points. Doses are 10 Pa of the precursor for 2 s and 100 Pa of each co-reactant for 10 s. optB88-vdW is close kin to rev-vdW-DF2, and RPBE has no dispersion, which can give a molecule a false barrier to landing. The model has only the film's own surface and buries free carbon only where a quantity says so, so it can miss the decomposition that ends a real window. It assumes that by-products never return, so that an uphill cycle can run, that a dose of Si or B limits itself, and that just one layer of a compound film can react in a cycle, and mixes freely. It also assumes that H and a co-reactant's own species don't crowd the precursor's, though in DFT's layers they do. Many windows rest on that, so a note gives rev-vdW-DF2's value with shared crowding where it differs. Each cycle has its own list of steps, whose choice can change a carbon-bearing precursor's growth hundreds of times, and decide whether there is any. A full layer can jam, since a step's products need their whole size in it, which can give a false lack of growth. Growth can be very sensitive to those sizes: making one residue 7% smaller cut one cycle's a hundredfold, and giving fragments that differ only in H their own sizes, in place of one, moved some onsets by over 200 K, in several functionals alike. Growth counts as the film's where it's near its composition, the precursor doesn't go on depositing with its residues, and no one foreign solid stays favoured, with over one atom a nm² of its foreign elements on the face, through all the doses (in unlimited growth, the precursor's) of the last cycle, or of most of the last ones where they swing. One usually is after some dose, so a real film may be impure. Growth doesn't count as self-limited where a longer dose of the precursor, or of a co-reactant with Al or Zn, was found to raise the deposit steeply, to several layers. All four functionals put every checked deposition from a halide, a carbonyl or RuO4 too far uphill, by about half of its enthalpy's mean size, so a lack of growth, or etching, may be false even where they agree. This model missed our pass mark against published processes (70% of each outcome right, and temperatures within 50 K, better than guessing their median and 75% in order). So did an earlier version, whose cases guided its changes. It ran at its own doses, on flat faces, and is fitted to no case, but wasn't built blind to any. Growth counted, self-limited or not, at any temperature that the paper tried, unless one foreign solid stayed favoured. The figures are rev-vdW-DF2's. Its new cases are too few for a pass. Of 6 processes that grew the metal, it grew it in 3, but all of those are just old cases with one more dose. In 6 that grew an oxide or a nitride, it grew no metal, but nothing else either. For 7 precursors, its temperatures of decomposition were a mean 219 K from the published ones (42% of the absolute temperature; +162 K with its sign), or 120 K (23%; +40 K) if their carbon can become graphite, against 85 K for guessing their median. Many of the published ones are only upper bounds, and one is disputed. On the old cases, which are no test of the changes, it grew the metal in 19 of the 24 that did (RPBE in 4, and rev-vdW-DF2 in 2 if every adsorbate crowds every other), and wrongly in 3 of the 11 that didn't. It was off by 78 K (16%; +58 K) in 18 lowest reported temperatures of growth, against 47 K for guessing, and by 267 K (50%; +255 K) in 8 of decomposition, or 126 K (24%; +37 K) with graphite, against 86 K. Temperatures outside 50 to 650 °C count as those ends, and without graphite 9 of the 15 precursors didn't decompose below 650 °C. Most of the processes that grew the metal burn the ligands of Ru, Rh or Ir, and none confirms the model's growth from a chloride, or of a silicide or an aluminide. The model also missed our pass mark on published processes for Co, Cu, Ni, Pt, W and four nitrides, with no silicide or aluminide among them. They were listed beforehand, but the model was then changed after runs on closely related cycles, and a few weren't calculated. In rev-vdW-DF2 it grew the metal in 13 of 15 that did (7 if every adsorbate crowds every other, and 4 in RPBE), though two of those were only a Cu precursor's own decomposition. The count stayed at 13 until more of nitrogen's steps were added, which made it 14, but that came after these results had been seen, so the gain is no test. It grew the metal in just 2 of 12 more that had been set aside as poorer tests. It grew a conducting nitride in 2 of 10 that did, and only from 450 °C. Of 28 that gave an oxide, another nitride or nothing, it wrongly grew the conductor in 11 (4 with that crowding), and nothing in 14. With O₂ or O₃ as the only co-reactant, all 12 processes of Co, Cu, Ni and W really gave oxides, but it gave the metal in 7. It was off by a mean 122 K (23% of the absolute temperature; +89 K with its sign) in 11 lowest reported temperatures of growth, most of all on the nitrides, against 79 K for guessing their median. In 11 temperatures of decomposition, many only bounds and none on Cu or Ni, it was off by 264 K (51%; +264 K), or 135 K (26%; +84 K) with graphite, against 66 K. Those figures count as 650 °C the 2 that didn't grow below that, and the 7 that didn't decompose (1 with graphite)."], "members": [{"member": "(CH3)2NNH2", "note": "The precursor's carbon has no sink in the model's main runs, so any that stays shuts the face, and limits the growth by assumption. A lack of deposition by the precursor alone, or a window's upper end, is therefore no sign that it's stable. In the other limit, if its carbon can also become graphite with no barrier, which may be too easy, the precursor alone first goes on depositing at 450 °C in rev-vdW-DF2. Only bare C atoms and chains become graphite, so any other fragments can jam the face, and delay that by over 100 K.", "rev-vdW-DF2": 0.0, "r²SCAN+rVV10": 0.0, "optB88-vdW": 0.0, "RPBE": 0.0}, {"member": "(CH3)3CNH2", "note": "The precursor's carbon has no sink in the model's main runs, so any that stays shuts the face, and limits the growth by assumption. A lack of deposition by the precursor alone, or a window's upper end, is therefore no sign that it's stable. In the other limit, if its carbon can also become graphite with no barrier, which may be too easy, the precursor alone first goes on depositing at 450 °C in rev-vdW-DF2. Only bare C atoms and chains become graphite, so any other fragments can jam the face, and delay that by over 100 K.", "rev-vdW-DF2": 0.0, "r²SCAN+rVV10": 0.0, "optB88-vdW": 0.0, "RPBE": 0.0}, {"member": "CH3CH(CH3)OH", "note": "The precursor's carbon has no sink in the model's main runs, so any that stays shuts the face, and limits the growth by assumption. A lack of deposition by the precursor alone, or a window's upper end, is therefore no sign that it's stable. In the other limit, if its carbon can also become graphite with no barrier, which may be too easy, the precursor alone first goes on depositing at 450 °C in rev-vdW-DF2. Only bare C atoms and chains become graphite, so any other fragments can jam the face, and delay that by over 100 K.", "rev-vdW-DF2": 0.0, "r²SCAN+rVV10": 0.0, "optB88-vdW": 0.0, "RPBE": 0.0}, {"member": "CH3CH2I and then H2", "note": "The precursor's carbon has no sink in the model's main runs, so any that stays shuts the face, and limits the growth by assumption. A lack of deposition by the precursor alone, or a window's upper end, is therefore no sign that it's stable. In the other limit, if its carbon can also become graphite with no barrier, which may be too easy, the precursor alone first goes on depositing at 450 °C in rev-vdW-DF2. Only bare C atoms and chains become graphite, so any other fragments can jam the face, and delay that by over 100 K. At 375 °C in r²SCAN+rVV10 the cycles don't settle, but swing, and their mean is given. Such swings need the model's uniform layer, and may not be real.", "rev-vdW-DF2": 0.0, "r²SCAN+rVV10": 75.0, "optB88-vdW": 0.0, "RPBE": 0.0}, {"member": "CH3CH2OH", "note": "The precursor's carbon has no sink in the model's main runs, so any that stays shuts the face, and limits the growth by assumption. A lack of deposition by the precursor alone, or a window's upper end, is therefore no sign that it's stable. In the other limit, if its carbon can also become graphite with no barrier, which may be too easy, the precursor alone first goes on depositing at 450 °C in rev-vdW-DF2. Only bare C atoms and chains become graphite, so any other fragments can jam the face, and delay that by over 100 K.", "rev-vdW-DF2": 0.0, "r²SCAN+rVV10": 0.0, "optB88-vdW": 0.0, "RPBE": 0.0}, {"member": "CH3OH", "note": "The precursor's carbon has no sink in the model's main runs, so any that stays shuts the face, and limits the growth by assumption. A lack of deposition by the precursor alone, or a window's upper end, is therefore no sign that it's stable. In the other limit, if its carbon can also become graphite with no barrier, which may be too easy, the precursor alone first goes on depositing at 450 °C in rev-vdW-DF2. Only bare C atoms and chains become graphite, so any other fragments can jam the face, and delay that by over 100 K.", "rev-vdW-DF2": 0.0, "r²SCAN+rVV10": 0.0, "optB88-vdW": 0.0, "RPBE": 0.0}, {"member": "H2", "note": "The precursor's carbon has no sink in the model's main runs, so any that stays shuts the face, and limits the growth by assumption. A lack of deposition by the precursor alone, or a window's upper end, is therefore no sign that it's stable. In the other limit, if its carbon can also become graphite with no barrier, which may be too easy, the precursor alone first goes on depositing at 450 °C in rev-vdW-DF2. Only bare C atoms and chains become graphite, so any other fragments can jam the face, and delay that by over 100 K.", "rev-vdW-DF2": 0.0, "r²SCAN+rVV10": 100.0, "optB88-vdW": 0.0, "RPBE": 0.0}, {"member": "H2O", "note": "The precursor's carbon has no sink in the model's main runs, so any that stays shuts the face, and limits the growth by assumption. A lack of deposition by the precursor alone, or a window's upper end, is therefore no sign that it's stable. In the other limit, if its carbon can also become graphite with no barrier, which may be too easy, the precursor alone first goes on depositing at 450 °C in rev-vdW-DF2. Only bare C atoms and chains become graphite, so any other fragments can jam the face, and delay that by over 100 K. At 475 °C in optB88-vdW the cycles don't settle, but swing, and their mean is given. Such swings need the model's uniform layer, and may not be real.", "rev-vdW-DF2": 0.0, "r²SCAN+rVV10": 0.0, "optB88-vdW": 0.0, "RPBE": 0.0}, {"member": "H2O2", "note": "The precursor's carbon has no sink in the model's main runs, so any that stays shuts the face, and limits the growth by assumption. A lack of deposition by the precursor alone, or a window's upper end, is therefore no sign that it's stable. In the other limit, if its carbon can also become graphite with no barrier, which may be too easy, the precursor alone first goes on depositing at 450 °C in rev-vdW-DF2. Only bare C atoms and chains become graphite, so any other fragments can jam the face, and delay that by over 100 K. IrO2 or IrO3 leaves as fast as its vapour pressure in the model allows at 325 to 600 and 650 °C in rev-vdW-DF2; 500 to 650 °C in r²SCAN+rVV10; 350 to 650 °C in optB88-vdW. That rate is an upper bound, and the pressure can be several powers of ten off, so any etching, onset or end of growth there is unsure. At 400 °C in optB88-vdW the cycles don't settle, but swing, and their mean is given. Such swings need the model's uniform layer, and may not be real. Up to 400 °C the film is etched as IrO3 in only some functionals (350 to 400 °C in rev-vdW-DF2; 375 to 400 °C in optB88-vdW; 100 to 400 °C in RPBE), so that may be their error. At 100 °C that gas's vapour pressure is about 1e-16 Pa in rev-vdW-DF2, 1e-25 Pa in r²SCAN+rVV10, 1e-17 Pa in optB88-vdW and 1e3 Pa in RPBE.", "rev-vdW-DF2": 0.0, "r²SCAN+rVV10": 0.0, "optB88-vdW": 50.0, "RPBE": 0.0}, {"member": "HCHO", "note": "The precursor's carbon has no sink in the model's main runs, so any that stays shuts the face, and limits the growth by assumption. A lack of deposition by the precursor alone, or a window's upper end, is therefore no sign that it's stable. In the other limit, if its carbon can also become graphite with no barrier, which may be too easy, the precursor alone first goes on depositing at 450 °C in rev-vdW-DF2. Only bare C atoms and chains become graphite, so any other fragments can jam the face, and delay that by over 100 K.", "rev-vdW-DF2": 0.0, "r²SCAN+rVV10": 0.0, "optB88-vdW": 0.0, "RPBE": 0.0}, {"member": "HCOOH", "note": "The precursor's carbon has no sink in the model's main runs, so any that stays shuts the face, and limits the growth by assumption. A lack of deposition by the precursor alone, or a window's upper end, is therefore no sign that it's stable. In the other limit, if its carbon can also become graphite with no barrier, which may be too easy, the precursor alone first goes on depositing at 450 °C in rev-vdW-DF2. Only bare C atoms and chains become graphite, so any other fragments can jam the face, and delay that by over 100 K. At 475 °C in rev-vdW-DF2 the cycles don't settle, but swing, and their mean is given. Such swings need the model's uniform layer, and may not be real.", "rev-vdW-DF2": 0.0, "r²SCAN+rVV10": 0.0, "optB88-vdW": 0.0, "RPBE": 0.0}, {"member": "HI and then H2", "note": "The precursor's carbon has no sink in the model's main runs, so any that stays shuts the face, and limits the growth by assumption. A lack of deposition by the precursor alone, or a window's upper end, is therefore no sign that it's stable. In the other limit, if its carbon can also become graphite with no barrier, which may be too easy, the precursor alone first goes on depositing at 450 °C in rev-vdW-DF2. Only bare C atoms and chains become graphite, so any other fragments can jam the face, and delay that by over 100 K. At 375 °C in r²SCAN+rVV10 the cycles don't settle, but swing, and their mean is given. Such swings need the model's uniform layer, and may not be real.", "rev-vdW-DF2": 0.0, "r²SCAN+rVV10": 100.0, "optB88-vdW": 0.0, "RPBE": 0.0}, {"member": "N2H4", "note": "The precursor's carbon has no sink in the model's main runs, so any that stays shuts the face, and limits the growth by assumption. A lack of deposition by the precursor alone, or a window's upper end, is therefore no sign that it's stable. In the other limit, if its carbon can also become graphite with no barrier, which may be too easy, the precursor alone first goes on depositing at 450 °C in rev-vdW-DF2. Only bare C atoms and chains become graphite, so any other fragments can jam the face, and delay that by over 100 K. At 400 °C in rev-vdW-DF2; 400 °C in optB88-vdW the cycles don't settle, but swing, and their mean is given. Such swings need the model's uniform layer, and may not be real. Near or below the simulated amounts of NH*, DFT's layers rebuild the face or react, so their saturation is unsure, and a real face may go on reacting.", "rev-vdW-DF2": 0.0, "r²SCAN+rVV10": 0.0, "optB88-vdW": 0.0, "RPBE": 0.0}, {"member": "N2O", "note": "The precursor's carbon has no sink in the model's main runs, so any that stays shuts the face, and limits the growth by assumption. A lack of deposition by the precursor alone, or a window's upper end, is therefore no sign that it's stable. In the other limit, if its carbon can also become graphite with no barrier, which may be too easy, the precursor alone first goes on depositing at 450 °C in rev-vdW-DF2. Only bare C atoms and chains become graphite, so any other fragments can jam the face, and delay that by over 100 K. IrO3 leaves as fast as its vapour pressure in the model allows at 325 to 400 °C in rev-vdW-DF2; 500 to 625 °C in r²SCAN+rVV10; 350 to 475 °C in optB88-vdW. That rate is an upper bound, and the pressure can be several powers of ten off, so any etching, onset or end of growth there is unsure. At 400 °C in rev-vdW-DF2; 400 °C in optB88-vdW the cycles don't settle, but swing, and their mean is given. Such swings need the model's uniform layer, and may not be real. Up to 400 °C the film is etched as IrO3 in only some functionals (350 to 400 °C in rev-vdW-DF2; 375 to 400 °C in optB88-vdW; 350 to 400 °C in RPBE), so that may be their error. At 350 °C that gas's vapour pressure is about 1e-5 Pa in rev-vdW-DF2, 1e-10 Pa in r²SCAN+rVV10, 1e-6 Pa in optB88-vdW and 1e6 Pa in RPBE.", "rev-vdW-DF2": 0.0, "r²SCAN+rVV10": 0.0, "optB88-vdW": 0.0, "RPBE": 0.0}, {"member": "NH3", "note": "The precursor's carbon has no sink in the model's main runs, so any that stays shuts the face, and limits the growth by assumption. A lack of deposition by the precursor alone, or a window's upper end, is therefore no sign that it's stable. In the other limit, if its carbon can also become graphite with no barrier, which may be too easy, the precursor alone first goes on depositing at 450 °C in rev-vdW-DF2. Only bare C atoms and chains become graphite, so any other fragments can jam the face, and delay that by over 100 K. At 500 °C in r²SCAN+rVV10 the cycles don't settle, but swing, and their mean is given. Such swings need the model's uniform layer, and may not be real.", "rev-vdW-DF2": 0.0, "r²SCAN+rVV10": 0.0, "optB88-vdW": 0.0, "RPBE": 0.0}, {"member": "NH3 and then H2", "note": "The precursor's carbon has no sink in the model's main runs, so any that stays shuts the face, and limits the growth by assumption. A lack of deposition by the precursor alone, or a window's upper end, is therefore no sign that it's stable. In the other limit, if its carbon can also become graphite with no barrier, which may be too easy, the precursor alone first goes on depositing at 450 °C in rev-vdW-DF2. Only bare C atoms and chains become graphite, so any other fragments can jam the face, and delay that by over 100 K.", "rev-vdW-DF2": 0.0, "r²SCAN+rVV10": 100.0, "optB88-vdW": 0.0, "RPBE": 0.0}, {"member": "O2", "note": "The precursor's carbon has no sink in the model's main runs, so any that stays shuts the face, and limits the growth by assumption. A lack of deposition by the precursor alone, or a window's upper end, is therefore no sign that it's stable. In the other limit, if its carbon can also become graphite with no barrier, which may be too easy, the precursor alone first goes on depositing at 450 °C in rev-vdW-DF2. Only bare C atoms and chains become graphite, so any other fragments can jam the face, and delay that by over 100 K. IrO2 or IrO3 leaves as fast as its vapour pressure in the model allows at 325 to 650 °C in rev-vdW-DF2; 500 to 650 °C in r²SCAN+rVV10; 350 to 650 °C in optB88-vdW. That rate is an upper bound, and the pressure can be several powers of ten off, so any etching, onset or end of growth there is unsure. At 400 °C in optB88-vdW the cycles don't settle, but swing, and their mean is given. Such swings need the model's uniform layer, and may not be real. Up to 400 °C the film is etched as IrO3 in only some functionals (350 to 400 °C in rev-vdW-DF2; 375 to 400 °C in optB88-vdW; 50 to 400 °C in RPBE), so that may be their error. At 50 °C that gas's vapour pressure is about 1e-21 Pa in rev-vdW-DF2, 1e-30 Pa in r²SCAN+rVV10, 1e-22 Pa in optB88-vdW and 1e2 Pa in RPBE.", "rev-vdW-DF2": 0.0, "r²SCAN+rVV10": 0.0, "optB88-vdW": 50.0, "RPBE": 0.0}, {"member": "O2 and then CH3OH", "note": "With shared crowding, 0 K. At 325 °C rev-vdW-DF2 favours solid C after Ir(cod)Cp, by 0.92 eV an atom; and IrO2 after O2, by 0.39 eV an atom; and C after CH3OH, by 0.63 eV an atom. The model keeps such atoms on top, for another dose to remove, so a real film may be less pure, or that solid. The precursor's carbon has no sink in the model's main runs, so any that stays shuts the face, and limits the growth by assumption. A lack of deposition by the precursor alone, or a window's upper end, is therefore no sign that it's stable. In the other limit, if its carbon can also become graphite with no barrier, which may be too easy, the precursor alone first goes on depositing at 450 °C in rev-vdW-DF2. Only bare C atoms and chains become graphite, so any other fragments can jam the face, and delay that by over 100 K. IrO2 or IrO3 leaves as fast as its vapour pressure in the model allows at 325 to 650 °C in rev-vdW-DF2; 500 to 650 °C in r²SCAN+rVV10; 350 to 650 °C in optB88-vdW. That rate is an upper bound, and the pressure can be several powers of ten off, so any etching, onset or end of growth there is unsure. At 375 °C in optB88-vdW the cycles don't settle, but swing, and their mean is given. Such swings need the model's uniform layer, and may not be real. Up to 400 °C the film is etched as IrO3 in only some functionals (350 to 400 °C in rev-vdW-DF2; 375 to 400 °C in optB88-vdW; 50 to 400 °C in RPBE), so that may be their error. At 50 °C that gas's vapour pressure is about 1e-21 Pa in rev-vdW-DF2, 1e-30 Pa in r²SCAN+rVV10, 1e-22 Pa in optB88-vdW and 1e2 Pa in RPBE.", "rev-vdW-DF2": 25.0, "r²SCAN+rVV10": 75.0, "optB88-vdW": 0.0, "RPBE": 0.0}, {"member": "O2 and then H2", "note": "With shared crowding, 0 K. At 325 °C rev-vdW-DF2 favours solid C after Ir(cod)Cp, by 0.87 eV an atom; and IrO2 after O2, by 0.39 eV an atom. The model keeps such atoms on top, for another dose to remove, so a real film may be less pure, or that solid. The precursor's carbon has no sink in the model's main runs, so any that stays shuts the face, and limits the growth by assumption. A lack of deposition by the precursor alone, or a window's upper end, is therefore no sign that it's stable. In the other limit, if its carbon can also become graphite with no barrier, which may be too easy, the precursor alone first goes on depositing at 450 °C in rev-vdW-DF2. Only bare C atoms and chains become graphite, so any other fragments can jam the face, and delay that by over 100 K. IrO2 or IrO3 leaves as fast as its vapour pressure in the model allows at 325 to 650 °C in rev-vdW-DF2; 500 to 650 °C in r²SCAN+rVV10; 325 to 650 °C in optB88-vdW. That rate is an upper bound, and the pressure can be several powers of ten off, so any etching, onset or end of growth there is unsure. Up to 400 °C the film is etched as IrO3 in only some functionals (375 to 400 °C in rev-vdW-DF2; 400 °C in optB88-vdW; 50 to 400 °C in RPBE), so that may be their error. At 50 °C that gas's vapour pressure is about 1e-21 Pa in rev-vdW-DF2, 1e-30 Pa in r²SCAN+rVV10, 1e-22 Pa in optB88-vdW and 1e2 Pa in RPBE.", "rev-vdW-DF2": 75.0, "r²SCAN+rVV10": 125.0, "optB88-vdW": 125.0, "RPBE": 0.0}, {"member": "O2 and then NH3", "note": "With shared crowding, 0 K. At 325 °C rev-vdW-DF2 favours solid C after Ir(cod)Cp, by 0.86 eV an atom; and IrO2 after O2, by 0.39 eV an atom; and C after NH3, by 0.09 eV an atom. The model keeps such atoms on top, for another dose to remove, so a real film may be less pure, or that solid. The precursor's carbon has no sink in the model's main runs, so any that stays shuts the face, and limits the growth by assumption. A lack of deposition by the precursor alone, or a window's upper end, is therefore no sign that it's stable. In the other limit, if its carbon can also become graphite with no barrier, which may be too easy, the precursor alone first goes on depositing at 450 °C in rev-vdW-DF2. Only bare C atoms and chains become graphite, so any other fragments can jam the face, and delay that by over 100 K. IrO2 or IrO3 leaves as fast as its vapour pressure in the model allows at 325 to 650 °C in rev-vdW-DF2; 500 to 650 °C in r²SCAN+rVV10; 350 to 650 °C in optB88-vdW. That rate is an upper bound, and the pressure can be several powers of ten off, so any etching, onset or end of growth there is unsure. Up to 400 °C the film is etched as IrO3 in only some functionals (375 to 400 °C in rev-vdW-DF2; 400 °C in optB88-vdW; 50 to 400 °C in RPBE), so that may be their error. At 50 °C that gas's vapour pressure is about 1e-21 Pa in rev-vdW-DF2, 1e-30 Pa in r²SCAN+rVV10, 1e-22 Pa in optB88-vdW and 1e2 Pa in RPBE.", "rev-vdW-DF2": 75.0, "r²SCAN+rVV10": 100.0, "optB88-vdW": 100.0, "RPBE": 0.0}, {"member": "O3", "note": "The precursor's carbon has no sink in the model's main runs, so any that stays shuts the face, and limits the growth by assumption. A lack of deposition by the precursor alone, or a window's upper end, is therefore no sign that it's stable. In the other limit, if its carbon can also become graphite with no barrier, which may be too easy, the precursor alone first goes on depositing at 450 °C in rev-vdW-DF2. Only bare C atoms and chains become graphite, so any other fragments can jam the face, and delay that by over 100 K. IrO2 or IrO3 leaves as fast as its vapour pressure in the model allows at 325 to 350 and 425 to 650 °C in rev-vdW-DF2; 500 to 650 °C in r²SCAN+rVV10; 350 to 650 °C in optB88-vdW. That rate is an upper bound, and the pressure can be several powers of ten off, so any etching, onset or end of growth there is unsure. At 400 °C in rev-vdW-DF2; 400 °C in optB88-vdW the cycles don't settle, but swing, and their mean is given. Such swings need the model's uniform layer, and may not be real. Up to 400 °C the film is etched as IrO3 in only some functionals (350 to 400 °C in rev-vdW-DF2; 375 to 400 °C in optB88-vdW; 50 to 400 °C in RPBE), so that may be their error. At 50 °C that gas's vapour pressure is about 1e-21 Pa in rev-vdW-DF2, 1e-30 Pa in r²SCAN+rVV10, 1e-22 Pa in optB88-vdW and 1e2 Pa in RPBE. Near or below the simulated amounts of O*, DFT's layers rebuild the face or react, so their saturation is unsure, and a real face may go on reacting.", "rev-vdW-DF2": 0.0, "r²SCAN+rVV10": 0.0, "optB88-vdW": 50.0, "RPBE": 0.0}, {"member": "O3 and then H2", "note": "With shared crowding, 25 K. At 350 °C rev-vdW-DF2 favours solid C after Ir(cod)Cp, by 0.85 eV an atom; and IrO2 after O3, by 0.95 eV an atom. The model keeps such atoms on top, for another dose to remove, so a real film may be less pure, or that solid. The precursor's carbon has no sink in the model's main runs, so any that stays shuts the face, and limits the growth by assumption. A lack of deposition by the precursor alone, or a window's upper end, is therefore no sign that it's stable. In the other limit, if its carbon can also become graphite with no barrier, which may be too easy, the precursor alone first goes on depositing at 450 °C in rev-vdW-DF2. Only bare C atoms and chains become graphite, so any other fragments can jam the face, and delay that by over 100 K. IrO2 or IrO3 leaves as fast as its vapour pressure in the model allows at 325 to 350 and 425 to 650 °C in rev-vdW-DF2; 500 to 650 °C in r²SCAN+rVV10; 325 to 650 °C in optB88-vdW. That rate is an upper bound, and the pressure can be several powers of ten off, so any etching, onset or end of growth there is unsure. Up to 400 °C the film is etched as IrO3 in only some functionals (400 °C in rev-vdW-DF2; 400 °C in optB88-vdW; 50 to 400 °C in RPBE), so that may be their error. At 50 °C that gas's vapour pressure is about 1e-21 Pa in rev-vdW-DF2, 1e-30 Pa in r²SCAN+rVV10, 1e-22 Pa in optB88-vdW and 1e2 Pa in RPBE.", "rev-vdW-DF2": 100.0, "r²SCAN+rVV10": 100.0, "optB88-vdW": 125.0, "RPBE": 0.0}, {"member": "chd", "note": "The precursor's carbon has no sink in the model's main runs, so any that stays shuts the face, and limits the growth by assumption. A lack of deposition by the precursor alone, or a window's upper end, is therefore no sign that it's stable. In the other limit, if its carbon can also become graphite with no barrier, which may be too easy, the precursor alone first goes on depositing at 450 °C in rev-vdW-DF2. Only bare C atoms and chains become graphite, so any other fragments can jam the face, and delay that by over 100 K.", "rev-vdW-DF2": 0.0, "r²SCAN+rVV10": 0.0, "optB88-vdW": 0.0, "RPBE": 0.0}], "agreement": {"margin": 25.0, "all methods but RPBE": {"on_each_member's_sign": {"agree": 3, "disagree": 0, "too_close_to_tell": 20}, "on_each_pair's_order": {"agree": 47, "disagree": 15, "too_close_to_tell": 191}}, "all methods": {"on_each_member's_sign": {"agree": 0, "disagree": 0, "too_close_to_tell": 23}, "on_each_pair's_order": {"agree": 0, "disagree": 15, "too_close_to_tell": 238}}, "r²SCAN+rVV10 against rev-vdW-DF2": {"on_each_member's_sign": {"agree": 3, "disagree": 0, "too_close_to_tell": 20}, "on_each_pair's_order": {"agree": 47, "disagree": 0, "too_close_to_tell": 206}, "mean_difference": 21.7, "mean_absolute_difference_as_percent_of_the_mean_size": null, "mean_absolute_difference_in_changes_between_members_as_percent_of_their_mean_size": null}, "optB88-vdW against rev-vdW-DF2": {"on_each_member's_sign": {"agree": 3, "disagree": 0, "too_close_to_tell": 20}, "on_each_pair's_order": {"agree": 60, "disagree": 0, "too_close_to_tell": 193}, "mean_difference": 9.78, "mean_absolute_difference_as_percent_of_the_mean_size": null, "mean_absolute_difference_in_changes_between_members_as_percent_of_their_mean_size": null}, "RPBE against rev-vdW-DF2": {"on_each_member's_sign": {"agree": 0, "disagree": 0, "too_close_to_tell": 23}, "on_each_pair's_order": {"agree": 0, "disagree": 0, "too_close_to_tell": 253}, "mean_difference": -12.0, "mean_absolute_difference_as_percent_of_the_mean_size": null, "mean_absolute_difference_in_changes_between_members_as_percent_of_their_mean_size": null}}}]}